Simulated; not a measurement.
{"formula": "Fr2SeBr4Cl2", "space_group": "I4/mmm", "property": "orbital make-up of the electronic states", "method": {"name": "r²SCAN+rVV10, with Löwdin's projections of the states", "program": "our DFT code", "known_error": "In our tests on 61 crystals, our DFT code and VASP agreed within 0.05 eV on a centre and 1 point on a share nine times in ten, but another choice of orbitals often changes a share by 10 to 60% of itself, and typically moves a centre by 0.1 eV, or by 0.3 for an early metal's d and 0.7 for a metal's p."}, "notes": ["Our DFT code projects the states on free atoms' orbitals, made orthogonal by Löwdin's method, and our own script averages over energy, so counts and shares are approximate.", "A shell's centre is the mean energy of the middle 80% of its filled states, over all its element's atoms, and its marks are the means around their 10% and 90% points. Its count includes its share of the bonds, so a formally empty shell has one too.", "Energies are from the valence-band top, and states are counted down to −17 eV. A shell may have gaps between its marks, so its centre is a mean and needn't be a level. Weight in a distant band can pull a mark far out, and the centre too.", "The shares of the highest filled and the lowest empty state are means over any states that are degenerate with them. Those within 0.3 eV can differ, since a flatter band nearby can outweigh that state.", "The rest of the states lies in shells that aren't named, such as most elements' outer s, or in no orbital, as between the atoms. Most metals' empty p shells aren't projected on, so their neighbours' counts and shares take in part of that weight.", "These states are calculated without spin–orbit coupling, which would split Br 4p and Se 4p.", "The remaining notes are on the crystal's structure and ground state.", "Nearly all the compounds of Fr from which the hull is built are copies of like elements' compounds, so a missing competing phase is likelier than usual.", "The gap of a halide in r²SCAN+rVV10 is typically 25 to 35% too narrow, by our tests."], "structure": {"cell": {"a": 7.479, "c": 10.872}, "sites": [["Fr", "4d", 0, 0.5, 0.25], ["Se", "2a", 0, 0, 0], ["Br", "8h", 0.245, 0.245, 0], ["Cl", "4e", 0, 0, 0.2236]], "relaxed_in": "r²SCAN+rVV10", "starting_structure": "a guess, made by putting other elements into another crystal's structure, with its cell estimated from like compounds, by learned potentials and a fit to DFT's volumes"}, "values": {"filled_shells": {"Se 4p": {"electrons_per_atom": 3.1, "centre_eV": null, "lower_mark_eV": null, "upper_mark_eV": -4.4}, "Br 4p": {"electrons_per_atom": 5.4, "centre_eV": -1.19, "lower_mark_eV": -3.7, "upper_mark_eV": -0.4}, "Cl 3p": {"electrons_per_atom": 5.4, "centre_eV": -1.77, "lower_mark_eV": -4.3, "upper_mark_eV": -0.7}}, "shares_within_0.3_eV_of_the_valence_band_top_percent": {"Br 4p": 88, "Cl 3p": 6, "the rest": 6}, "shares_within_0.3_eV_of_the_conduction_band_bottom_percent": {"Se 4p": 46, "Br 4p": 42, "Cl 3p": 5, "the rest": 7}, "shares_of_the_highest_filled_state_percent": {"Br 4p": 100}, "shares_of_the_lowest_empty_state_percent": {"Se 4p": 47, "Br 4p": 38, "Cl 3p": 7, "the rest": 8}}, "ground_state": {"method": "r²SCAN+rVV10", "program": "our DFT code", "energy_above_hull_meV_per_atom": 3, "magnetic_order": "none"}, "notes_on_the_results": {"notes": ["Part of Se 4p lies far down, among the s bands, which pull its lower mark down to −11.8 eV, and can pull its centre too, which comes out at −5.16 eV, so neither is given as a value."]}, "run_times": {"this_property": ["Our DFT code, r²SCAN+rVV10 single point with density of states (9 atoms, 5×5×5 k-mesh, 10×10×10 k-mesh for the density of states): 31 s on 16 vCPUs (Intel Xeon)."]}}